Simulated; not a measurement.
{"property": "how strain changes a point defect's energies", "host": "wurtzite AlN", "formula": "AlN", "defect": "Ge on a site of Al", "symbol": "Ge_Al", "method": "Plane-wave PAW DFT, in a supercell of 160 sites with one k-point away from Γ, Gaussian smearing of 0.01 eV and no symmetry, at 0 K and without vibrations, dispersion or spin–orbit coupling. Each charge starts from its own lowest site, structure and spin, which a search of many sites, rebonded shapes and random moves had found in r²SCAN and HSE06, without strain and with an older build. HSE06 relaxed the atoms to 0.005 eV/Å without strain, and to 0.01 at each strain of the series. DD-r²SCAN and r²SCAN each moved the atoms again, without strain. Each method has its own lattice and elastic constants, and its cutoff's middle is 510 eV in HSE06, 570 eV in DD-r²SCAN and 570 eV in r²SCAN. DD-r²SCAN is a dielectric-dependent global hybrid on r²SCAN, whose 23.6% of exact exchange is the inverse of r²SCAN's optical permittivity. G₀W₀ gives only the slope of the host's gap, on r²SCAN's orbitals and lattice and among 6×6×2 k-points, and warned that its gap or screening isn't converged. Each relaxed cell was searched for lower electronic states. A strained one starts from the unstrained structure and magnetic order, so another form may come lower under strain. Dipoles come from the stress less the perfect supercell's, averaged over the defect's own symmetry. Charged formation energies have Kumagai and Oba's correction, with r²SCAN's static permittivity and its slope in the strain. Their dipoles take the band edge's own slope, in place of the program's estimated offset.", "known_error": "Against measurements, and as a share of their mean size, HSE06 missed the volumes of 12 dopants in Si, Ge, GaAs and diamond by 20% on average, the pressure shifts of 16 levels in Si, Ge, GaAs and InP by 19%, and the traceless dipoles of 6 defects in Si and diamond by 26%, with every clear sign right. Most of those levels' shifts are largely the band's own. No other host was checked, and so no oxide or nitride.", "definitions": "Strain and stress are positive in tension. The conventional cell's a lies along x and its b in the plane of x and y, and tensors are listed as xx, yy, zz, yz, xz and xy. The elastic dipole is minus the formation energy's slope in the strain, with the atoms' chemical potentials fixed. The relaxation volume is that energy's slope in the pressure, where 1 Å³ is 6.24 meV/GPa. It's the crystal's change of volume at a fixed number of sites. An atom's listed neighbours are only its nearest, and may leave out bonds that are over about a tenth longer. A charged defect's values depend on where its electrons go, and have the Fermi level tied to the valence band's top unless they name the conduction band. Where a strain splits either edge, dipoles and slopes take its mean, while the series takes the highest valence state and the lowest conduction one. Under biaxial strain the crystal is a film on the named plane with a free face, and under uniaxial stress a bar along the named direction with free sides, both by linear elasticity. The values hold only for the printed form and its copies under the host's symmetry. Any form on an unlike site or along an unlike bond (basal instead of along c, or the reverse) wasn't strained, though it can lie close in energy and have slopes of the other sign.", "notes": [], "host_crystal": {"space_group": "P6_3mc", "a_b_c_Å": {"HSE06": [3.105, 3.105, 4.968], "DD-r²SCAN": [3.094, 3.094, 4.951], "r²SCAN": [3.107, 3.107, 4.979]}, "volume_per_atom_Å3": {"HSE06": 10.37, "DD-r²SCAN": 10.26, "r²SCAN": 10.41}, "bulk_modulus_GPa": {"HSE06": 212, "DD-r²SCAN": 220, "r²SCAN": 210}, "elastic_constants_in_HSE06_GPa": {"C11": 406, "C12": 140, "C13": 110, "C33": 381, "C44": 123, "C66": 133}, "band_gap_eV": {"HSE06": 5.62, "DD-r²SCAN": 6.79, "r²SCAN": 4.91}, "gap_under_pressure_meV_per_GPa": {"HSE06": 43.7, "DD-r²SCAN": 43.8, "r²SCAN": 42.1, "G₀W₀": 47.5}, "dipole_to_add_per_unit_charge_for_the_conduction_band_in_HSE06_eV": [12.2, 12.2, 4.4, 0.0, 0.0, 0.0]}, "states": [{"charge": 1, "net_spin_μB": 0, "structure_in_HSE06": {"point_group_within_0.1_Å": "3m", "in_words": "One Ge has 4 N at 1.86 to 1.88 Å, and lies on a site of Al, which in the perfect crystal has 4 neighbours at a mean 1.89 Å.", "nearest_atoms_Å": ["Ge 0.00 0.00 0.00", "N 0.00 -1.77 -0.59", "N -1.53 0.89 -0.59", "N 1.53 0.89 -0.59", "N 0.00 0.00 1.88"]}, "Bader_charges_and_volumes_in_HSE06": "Ge +2.12 e and 8.3 Å³; the perfect host's Al +2.48 e and 3.7 Å³; the perfect host's N -2.48 e and 17.0 Å³", "elastic_dipole_eV": {"HSE06": [-3.1, -3.1, 7.1, 0.0, 0.0, 0.0], "DD-r²SCAN": [-3.3, -3.3, 7.1, 0.0, 0.0, 0.0], "r²SCAN": [-2.8, -2.8, 7.5, 0.0, 0.0, 0.0]}, "relaxation_volume_Å3": {"HSE06": 0.6, "DD-r²SCAN": 0.4, "r²SCAN": 0.8}, "relaxation_volume_with_the_Fermi_level_at_the_conduction_band_Å3": {"HSE06": 7.6, "DD-r²SCAN": 7.5, "r²SCAN": 7.5}, "slopes_of_the_formation_energy": {"meV_per_%_of_biaxial_strain": {"(0 0 1)": {"HSE06": 102, "DD-r²SCAN": 107, "r²SCAN": 98}}, "meV_per_%_of_strain_under_uniaxial_stress": {"[1 0 0]": {"HSE06": 36, "DD-r²SCAN": 38, "r²SCAN": 35}}}}, {"charge": -1, "net_spin_μB": 0, "structure_in_HSE06": {"point_group_within_0.1_Å": "3m", "in_words": "One Ge has 3 N at 2.00 Å, and lies on a site of Al, which in the perfect crystal has 4 neighbours at a mean 1.89 Å. One N lies between the sites, with 3 Al at 1.81 to 1.82 Å and 1 Al at 1.97 Å. A site of N, which in the perfect crystal has 4 neighbours at a mean 1.89 Å, is empty, with 1 Ge at 1.81 Å and 3 Al at 1.94 to 1.95 Å from its middle.", "nearest_atoms_Å": ["Ge 0.01 0.00 -1.51", "N 0.00 0.00 1.21", "Al 0.00 1.81 1.04", "Al 1.56 -0.90 1.03", "Al -1.57 -0.90 1.03", "Al 0.00 0.00 3.18", "N -1.60 -0.92 -2.29", "N 1.60 -0.93 -2.29", "N 0.00 1.84 -2.29"]}, "Bader_charges_and_volumes_in_HSE06": "Ge +1.07 e and 14.4 Å³; N -2.48 e and 15.3 Å³", "elastic_dipole_eV": {"HSE06": [11.6, 11.6, 12.9, 0.0, 0.0, 0.0], "DD-r²SCAN": [11.6, 11.6, 13.8, 0.0, 0.0, 0.0], "r²SCAN": [11.7, 11.7, 12.8, 0.0, 0.0, 0.0]}, "relaxation_volume_Å3": {"HSE06": 9.2, "DD-r²SCAN": 9.0, "r²SCAN": 9.3}, "relaxation_volume_with_the_Fermi_level_at_the_conduction_band_Å3": {"HSE06": 2.2, "DD-r²SCAN": 2.0, "r²SCAN": 2.5}, "slopes_of_the_formation_energy": {"meV_per_%_of_biaxial_strain": {"(0 0 1)": {"HSE06": -157, "DD-r²SCAN": -155, "r²SCAN": -164}}, "meV_per_%_of_strain_under_uniaxial_stress": {"[1 0 0]": {"HSE06": -56, "DD-r²SCAN": -55, "r²SCAN": -59}}}}], "levels": [{"transition": "(+1/-1)", "above_the_valence_band_eV": {"HSE06": 4.78, "DD-r²SCAN": 5.4, "r²SCAN": 4.15}, "growth_of_its_distance_from_the_valence_band_meV_per_GPa": {"HSE06": 27, "DD-r²SCAN": 27, "r²SCAN": 26}, "growth_of_its_distance_from_the_conduction_band_meV_per_GPa": {"HSE06": 17, "DD-r²SCAN": 17, "r²SCAN": 16}}], "agreement_of_the_methods": "Each of the defect's volumes and slopes has 3 methods. Of the 10 that aren't close to zero, they agree on every sign, and their range is a median 7% of the largest size. They agree on the order of the charges' volumes.", "series_in_HSE06": {"hydrostatic_pressure": {"volume_change_%": [-1.5, 0.0, 1.5], "pressure_GPa": [3.27, 0.0, -3.08], "band_gap_eV": [5.761, 5.623, 5.485], "charge_+1": {"change_in_formation_energy_meV": [13, 0, -11], "the_same_at_the_conduction_band_meV": [151, 0, -149], "mean_distance_from_Ge_to_its_4_nearest_N_Å": [1.86, 1.868, 1.876]}, "charge_-1": {"change_in_formation_energy_meV": [181, 0, -181], "mean_distance_from_Ge_to_its_3_nearest_N_Å": [1.992, 2.004, 2.016]}, "(+1/-1)_above_the_valence_band_eV": [4.859, 4.775, 4.69]}, "biaxial_strain_on_(0 0 1)": {"strain_%": [-2.0, -1.0, 0.0, 1.0, 2.0], "stress_GPa": [-10.51, -5.05, 0.0, 4.65, 8.92], "volume_change_per_unit_strain": 1.42, "band_gap_eV": [6.014, 5.84, 5.623, 5.405, 5.189], "rise_of_the_valence_top_beyond_its_mean_slope_meV": [28, -2, 0, -4, -15], "charge_+1": {"change_in_formation_energy_meV": [-173, -103, 0, 98, 191], "the_same_at_the_conduction_band_meV": [218, 114, 0, -120, -243], "mean_distance_from_Ge_to_its_4_nearest_N_Å": [1.853, 1.86, 1.868, 1.876, 1.883]}, "charge_-1": {"change_in_formation_energy_meV": [265, 154, 0, -160, -328], "mean_distance_from_Ge_to_its_3_nearest_N_Å": [1.97, 1.986, 2.004, 2.025, 2.049]}, "(+1/-1)_above_the_valence_band_eV": [4.995, 4.904, 4.775, 4.646, 4.516]}, "uniaxial_stress_along_[1 0 0]": {"strain_%": [-1.0, 0.0, 1.0], "stress_GPa": [-3.53, 0.0, 3.35], "volume_change_per_unit_strain": 0.51, "band_gap_eV": [5.698, 5.623, 5.544], "charge_+1": {"change_in_formation_energy_meV": [-36, 0, 36], "the_same_at_the_conduction_band_meV": [40, 0, -43], "mean_distance_from_Ge_to_its_4_nearest_N_Å": [1.865, 1.868, 1.871]}, "charge_-1": {"change_in_formation_energy_meV": [52, 0, -59], "mean_distance_from_Ge_to_its_3_nearest_N_Å": [1.997, 2.004, 2.011]}, "(+1/-1)_above_the_valence_band_eV": [4.819, 4.775, 4.728]}}, "run_times": ["HSE06 relaxation and search for lower states of the perfect supercell, in the DFT code (160 atoms): 27 s on one H200.", "HSE06 relaxation and search for lower states, in the DFT code (160 atoms): 26 s on one H100.", "HSE06 relaxations and searches for lower states under strain of the perfect supercell, in the DFT code, 3 runs (160 atoms): 37 to 61 s each on one H200.", "HSE06 relaxations and searches for lower states under strain, in the DFT code, 2 runs (160 atoms): 122 to 128 s each on one H200.", "HSE06 relaxation and search for lower states, in the DFT code (160 atoms): 29 s on one H200.", "DD-r²SCAN relaxation and search for lower states of the perfect supercell, in the DFT code (160 atoms): 27 s on one H200.", "DD-r²SCAN relaxation and search for lower states, in the DFT code, 2 runs (160 atoms): 32 to 34 s each on one H200.", "r²SCAN relaxation and search for lower states of the perfect supercell, in the DFT code (160 atoms): 79 s on 8 vCPUs (AMD EPYC).", "r²SCAN relaxation and search for lower states, in the DFT code, 2 runs (160 atoms): 81 to 99 s each on 8 vCPUs (AMD EPYC)."]}